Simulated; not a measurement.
{"property": "energy of slip along a plane", "host": "ZnS", "host_structure": "zinc-blende", "slip": "slip by 1/6[1 1 -2] on (1 1 1), in the glide set, beside an intrinsic fault, as in twinning", "series": ["The slip by 1/6[1 1 -2] on (1 1 1), in the glide set, beside an intrinsic fault, as in twinning in zinc-blende crystals", "Slip in zinc-blende ZnS"], "definition": "It's the generalised stacking-fault energy: the excess over the perfect crystal, for each unit of area, as the crystal above a plane slips on that below. Its highest value is the unstable fault energy, and isn't a dislocation's Peierls barrier. On the straight path the atoms and the cell relax only along the normal. No atom relaxes along the vector, and the plane keeps its smallest cell, so a lower route may exist.", "method": "r²SCAN, with plane waves and PAW, in a leaning periodic cell of 14 atoms with no vacuum, and one slip plane in its 22 Å. The learned potential PET-MAD mapped 99 shifts, up to 0.8 Å to either side of the straight path. It found no route over 4% lower, and r²SCAN's top fell by under 2% when it was shaken and freed sideways. The plane waves faded out smoothly about a cutoff of 360 eV, with Gaussian smearing of 0.05 eV, and energies are taken to zero width. It was relaxed on 7×7×1 k-points, and its energy is on 12×12×1. The DFT code's search for lower electronic states ran on each final structure, and included magnetic ones. HSE06, PBEsol and LDA repeated the highest points and the end as single points on r²SCAN's structures, at 300, 300 and 300 eV. The structures were scaled by 0.994 for PBEsol and 0.983 for LDA, which brings the pure host to that functional's own volume. HSE06 took the coarser mesh, and its energies add r²SCAN's change from that to the finer one. There is no spin–orbit coupling, and no vibration or temperature. Neighbours are listed out to 2.85 Å, or to 1.22 times the nearest one's distance if that is more.", "known_errors": "The energy of slip hasn't been checked against measurements. Cells half as long again moved six curves' tops by 0.3% on average. A search on a wider grid, with about four times the points, found no lower unbroken path for any of 20 curves drawn at random.", "geometry_r2SCAN": {"vector_in_the_printed_cells_ang": [1.906, 1.1, 0.0], "its_length_ang": 2.201, "gap_between_the_atomic_planes_ang": 0.778}, "straight_path": {"highest_energy_mJ_per_m2": {"r2SCAN": 781, "HSE06": 772, "PBEsol": 812, "LDA": 893}, "agreement": "The methods agree on the sign. They span 121, or 15% of their mean size.", "its_share_of_the_vector": 0.5, "steepest_slope_r2SCAN_GPa": 11.69, "curve_r2SCAN": {"share_of_the_vector": [0.0, 0.1, 0.2, 0.3, 0.4, 0.5, 0.6, 0.7, 0.8, 0.9, 1.0], "energy_mJ_per_m2": [12.3, 151, 401, 613, 740, 781, 738, 610, 398, 149, 11.6], "restoring_stress_GPa": [0.0, 10.5, 11.16, 7.79, 3.77, -0.04, -3.84, -7.83, -11.14, -10.42, 0.0], "expansion_along_the_normal_ang": [0.02, 0.06, 0.13, 0.2, 0.25, 0.26, 0.25, 0.2, 0.13, 0.06, 0.02], "gap_on_the_mesh_eV": [3.09, 2.96, 2.72, 2.53, 2.42, 2.38, 2.43, 2.55, 2.75, 2.98, 3.1], "shortest_distance_across_the_plane_ang": ["S–Zn 2.33", "S–Zn 2.26", "S–Zn 2.22", "S–Zn 2.20", "S–Zn 2.19", "S–Zn 2.19", "S–Zn 2.19", "S–Zn 2.20", "S–Zn 2.22", "S–Zn 2.26", "S–Zn 2.34"]}, "at_the_highest_point_r2SCAN": {"on_the_coarser_mesh_mJ_per_m2": 783, "nearest_inequivalent_atoms": [{"element": "S", "height_ang": -3.64, "neighbours_ang": "1 Zn at 2.326, 3 Zn at 2.337", "bader_charge_e": -0.97}, {"element": "Zn", "height_ang": -2.85, "neighbours_ang": "1 S at 2.311, 3 S at 2.337", "bader_charge_e": 0.99}, {"element": "S", "height_ang": -0.54, "neighbours_ang": "2 Zn at 2.189, 1 Zn at 2.311", "bader_charge_e": -0.97}, {"element": "Zn", "height_ang": 0.54, "neighbours_ang": "2 S at 2.189, 1 S at 2.297", "bader_charge_e": 0.95}, {"element": "S", "height_ang": 2.84, "neighbours_ang": "1 Zn at 2.297, 3 Zn at 2.338", "bader_charge_e": -0.97}, {"element": "Zn", "height_ang": 3.62, "neighbours_ang": "1 S at 2.322, 3 S at 2.338", "bader_charge_e": 0.97}], "cell_ang": [[3.812, 0.0, 0.0], [1.906, 3.301, 0.0], [-0.953, -0.55, 22.046]], "atoms_ang": ["Zn 1.906 1.100 0.287", "S 1.906 1.100 2.609", "Zn 3.812 2.201 3.405", "S 3.812 2.201 5.731", "Zn 1.906 1.100 6.519", "S 1.906 1.100 8.830", "Zn 4.764 2.751 9.908", "S 4.764 2.751 12.205", "Zn 0.953 0.550 12.993", "S 0.953 0.550 15.315", "Zn 2.859 1.650 16.107", "S 2.859 1.650 18.429", "Zn 4.764 2.751 19.220", "S 4.764 2.751 21.542"]}}, "energy_at_the_straight_path's_end_mJ_per_m2": {"r2SCAN": 11.6, "HSE06": 4.2, "PBEsol": 11.7, "LDA": 14.9}, "perfect_crystal_r2SCAN": {"space_group": "F-43m (216)", "unstrained_cell_to_which_the_indices_refer": {"a_ang": 5.39, "b_ang": 5.39, "c_ang": 5.39, "alpha": 90.0, "beta": 90.0, "gamma": 90.0}, "bulk_modulus_at_fixed_shape_and_sites_GPa": 79, "unstrained_gap_eV": 2.71, "atoms": [{"element": "Zn", "neighbours_ang": "4 S at 2.334", "bader_charge_e": 0.97}, {"element": "S", "neighbours_ang": "4 Zn at 2.334", "bader_charge_e": -0.97}]}, "run_times": ["r²SCAN relaxation of the perfect crystal, in the DFT code (2 atoms): 7 s on 8 vCPUs (AMD EPYC).", "a search of paths of slip on the learned potential PET-MAD (8 atoms): 19 s on 16 vCPUs (AMD EPYC).", "r²SCAN single points of the perfect crystal, in the DFT code (14 atoms): 44 s on 8 vCPUs (Intel Xeon).", "r²SCAN relaxations and single points along a slip, in the DFT code, 2 runs (14 atoms): 26 to 265 s each on 16 vCPUs (AMD EPYC, Intel Xeon 6975P-C).", "HSE06 single points on r²SCAN's structures, in the DFT code (14 atoms): 192 s on 16 vCPUs (Intel Xeon).", "PBEsol search for the perfect crystal's volume, in the DFT code (2 atoms): 4 s on 8 vCPUs (AMD EPYC).", "PBEsol single points on r²SCAN's structures, in the DFT code (14 atoms): 24 s on 16 vCPUs (Intel Xeon).", "LDA search for the perfect crystal's volume, in the DFT code (2 atoms): 4 s on 8 vCPUs (AMD EPYC).", "LDA single points on r²SCAN's structures, in the DFT code (14 atoms): 16 s on 16 vCPUs (AMD EPYC)."]}